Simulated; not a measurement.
{"formula": "Sr6TiO8", "space_group": "Fm-3m", "property": "surface energy and band edges", "of": {"face": "(5 1 1)", "terminations": ["2 O, with Sr3TiO2 at 0.39 Å beneath it as cut", "O, with 3 Sr at 0.48 Å beneath it as cut"]}, "method": {"name": "r²SCAN on a slab", "program": "dft"}, "notes": ["The cut parts a slightly buckled plane of atoms, and a face that ends in the whole plane can have very different values.", "The cut breaks 16.1 Sr–O (2.51 to 2.55 Å) and 1.5 Ti–O (2.04 Å) bonds per nm², for the two new faces together.", "The slab's two sides differ, so its energy and stress are their means, and any pair of numbers is in the order of the terminations.", "The slab is bare and stoichiometric. A learned potential (PET-OMat) chose its cut.", "The remaining notes are on the crystal's structure and ground state.", "In a wide-gap oxide of Ti, V, Nb, Ta, Mo or W, the gap in r²SCAN is typically 0 to 15% below the measured edge of absorption, by our tests."], "caution": "Some of these results are doubtful; see the notes after them.", "values": {"mean_surface_energy_J_per_m2": null, "ionisation_energy_eV": null, "electron_affinity_eV": null}, "structure": {"cell": {"a": 10.024}, "sites": [["Sr", "24d", 0, 0.25, 0.25], ["Ti", "4a", 0, 0, 0], ["O", "8c", 0.25, 0.25, 0.25], ["O", "24e", 0.203, 0, 0]], "relaxed_in": "r²SCAN", "starting_structure": "a guess, made by putting other elements into a structure that a learned potential had relaxed, and scaling its cell", "slab": {"atoms": 135, "thickness_A": 17.4, "surface_cell": {"a": 7.09, "b": 18.75, "gamma": 100.9}}}, "ground_state": {"method": "r²SCAN", "program": "dft", "energy_above_hull_meV_per_atom": 74, "magnetic_order": "none"}, "notes_on_the_results": {"notes": ["As cut, the slab has an electric field inside, from a polar cut or from charge that passes between its sides, and it wasn't relaxed. Another termination of this face needn't have one. Such a field tilts a slab's levels, and makes its energy depend on its thickness. So its figures are unreliable, and none is given as a value."], "on_the_method": {"known_error": "None applies, since it gives no value."}}, "run_times": {"this_property": ["The learned potential PET-OMat, first guess at the structure, which DFT may not use (15 atoms): 10 s on 4 vCPUs (AMD EPYC).", "The learned potential PET-OMat, screening and relaxations of candidate slabs, 2 runs (at most 128 atoms): 63 s (1 face) and 4.1 min (8 faces) on 16 vCPUs (AMD EPYC).", "r²SCAN single point, 8 runs: from 10 s (60 atoms, 9 k-points, cell with vacuum) to 20 min (135 atoms, 24 k-points, cell with vacuum) on 16 vCPUs, summing to 30 min.", "r²SCAN single point, 4 runs: from 6 s (15 atoms, 45 k-points) to 60 s (45 atoms, 9 k-points, cell with vacuum) on 4 vCPUs (Intel Xeon), summing to 2.2 min.", "r²SCAN relaxation in a fixed cell, 2 runs (9 k-points, cell with vacuum, 6 steps): 30 s (45 atoms) and 36 s (60 atoms) on 16 vCPUs (Intel Xeon).", "r²SCAN single point with band energies (60 atoms, 9 k-points, bands at 10 k-points, cell with vacuum): 18 s on 16 vCPUs (AMD EPYC).", "r²SCAN single point with band energies (15 atoms, 3×3×3 k-mesh, bands at 1 k-point): 4 s on 4 vCPUs (Intel Xeon).", "HSE06 single point with band energies (15 atoms, 3×3×3 k-mesh, bands at 1 k-point): 13 s on 16 vCPUs (AMD EPYC).", "HSE06 single point (45 atoms, 4 k-points, cell with vacuum): 18 s on 16 vCPUs (AMD EPYC).", "Together these used 10 vCPU-hours.", "These runs were for 3 cuts of its faces together."]}}